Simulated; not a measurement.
{"material": "R3m InSe(0001) on Fm-3m YN(100)", "family": "junctions of semiconductors and insulators", "design": {"substrate": "YN", "film": "InSe R3m", "fit": 1}, "method": "One abrupt interface between two stoichiometric slabs in vacuum, at 0 K, with the film strained to the substrate. Indices are on the axes of each space group's standard setting. Each crystal was relaxed beforehand in r²SCAN+rVV10 in VASP. The learned potential PET-MAD ranked its faces and endings, and with D3 chose the arrangement, and but for magnetic metals and some other magnets set the film's thinning and inner displacements and each slab's far face, which DFT holds as they are. r²SCAN+rVV10 in our DFT code (PAW, 480 eV, dipole correction) relaxed up to 6 Å on each side of the interface, and the same atoms of each slab alone, for up to three pairs of endings. The values are those of the pair with the highest work of separation less the cost of its two cuts, which is the potential's less what the bare slabs gain in DFT. Band edges are those of the unstrained bulk crystals in HSE06, plus any spin–orbit shift from r²SCAN in VASP, lined up by the atoms' potentials in each slab's middle, and followed to the interface along any field there.", "check_against_measurements": {"summary": "The valence offsets were compared with published measurements on 103 pairs, whatever face was measured, and the conduction offsets on 40, many of them derived from measured gaps. They were 0.91 and 0.93 eV off (root mean square). Half of the valence offsets were within 0.38 eV, but 19 missed by over 1 eV, and the worst by 3.9 eV. Sorted afterwards, those with a face that is said to be made neutral by a partly filled plane, or with a warning of a field, did no better than predicting no change, and those with a gap of over 6 eV were about 1.2 eV off. The work and the dipole are unchecked. About a fifth of the library was added after this comparison: most of its magnets, ordered alloys and semimetals, every crystal of over 24 atoms, and those with Pr, Nd or a noble gas.", "properties": {"valence offset": {"bar": "missed, with a mean error in a change of 0.92 eV, against a bar of 0.35 and 1.76 for predicting no change", "least_change_taken_as_resolved": "0.95 eV"}, "conduction offset": {"bar": "missed, with a mean error in a change of 0.70 eV, against a bar of 0.35 and 1.42 for predicting no change", "least_change_taken_as_resolved": "0.95 eV"}}}, "known_limit": "Our DFT code often warns that a k-mesh, which is shifted off Γ, lacks the crystal's symmetry. For 107 bulk crystals with that warning, the HSE06 gaps were within 0.1 eV of VASP's. Its effect on the slabs is untested.", "warnings": ["Nothing tests how far the two crystals would react in time, or whether this interface could be grown. Other faces, endings or oxygen contents can give very different values."], "caution": "Some of these results are doubtful; see the notes after them.", "substrate": {"formula": "YN", "space_group": "Fm-3m", "lattice_lengths_A": [4.887, 4.887, 4.887], "face": "(100)", "cells_in_the_ending": 1, "outer_planes_before_relaxing": "YN, YN at 2.4 Å", "on_the_relaxed_bare_face": "each element's outermost atom lies at a depth of 0.0 Å for Y and 0.0 Å for N", "hse06_gap_eV": 1.06, "r2scan_rvv10_gap_without_spin_orbit_coupling_eV": 0.55, "spin_orbit_coupling_included": true, "bare_ionisation_energy_eV": 3.98, "bare_electron_affinity_eV": 2.92}, "film": {"formula": "InSe", "space_group": "R3m", "lattice_lengths_A": [4.022, 4.022, 25.297], "face": "(0001)", "cells_in_the_ending": 1, "outer_planes_before_relaxing": "Se, In at 1.3 Å", "on_the_relaxed_bare_face": "each element's outermost atom lies at a depth of 0.0 Å for Se and 1.2 Å for In", "note": "The lattice lengths are the unstrained crystal's, and the bare levels the strained film's.", "hse06_gap_eV": 1.12, "r2scan_rvv10_gap_without_spin_orbit_coupling_eV": 0.8, "spin_orbit_coupling_included": true, "bare_ionisation_energy_eV": 5.69, "bare_electron_affinity_eV": 4.56}, "fit": "5 cells of InSe(0001) on 6 of YN(100), with [10-10] along [011], in 71.6 Å² and 180 atoms; the film is strained by +3.1% and −0.8% in the plane and −0.6% along its normal", "values": {"valence_offset_eV": -1.0, "conduction_offset_eV": -0.94, "work_of_separation_J_per_m2": 0.49, "shortest_distance_across_A": 3.14, "interface_dipole_eV": 0.7, "alignment": "staggered (type II), with the lower conduction edge in InSe and the higher valence edge in YN"}, "standard_errors": {"valence_offset_eV": 0.2, "conduction_offset_eV": 0.2, "interface_dipole_eV": 0.2}, "definitions": {"valence_offset_eV": "The film's valence edge less the substrate's.", "conduction_offset_eV": "The film's conduction edge less the substrate's.", "work_of_separation_J_per_m2": "The energy to part the interface into two relaxed slabs, with the film still strained.", "shortest_distance_across_A": "The shortest distance between an atom of the substrate and one of the film.", "interface_dipole_eV": "How far joining raises the film's levels against the substrate's, from where a common vacuum level puts them.", "standard_errors": "Rough allowances for tied endings, a field in a slab, charge in r²SCAN's bands or a semimetal's gap on the k-mesh. They aren't statistical, and leave out the method's own error."}, "search": ["the learned potential PET-MAD, with D3's dispersion, relaxed 32 placings, and has a work of separation of 0.77 J/m² for this one", "YN ends, before relaxing and in one cell of its face, in YN, YN at 2.4 Å", "InSe ends, before relaxing and in one cell of its face, in Se, In at 1.3 Å"], "other_endings": [], "bonding": "shortest distance across 3.14 Å (Se–Y, the film's atom first); contacts within 1.17 times their covalent radii and 0.7 Å of both atoms' shortest: Se–Y 7.0 per nm² at 3.14–3.35 Å", "structure": {"cell_A": [[-6.911, 0.0, 0.0], [-3.455, -10.366, 0.0], [0.0, 0.0, 60.48]], "symbols": "Y N Y N Y N Y N Y N Y N Y N Y N Y N Y N Y N Y N Y N Y N Y N Y N Y N Y N Y N Y N Y N Y N Y N Y N Y N Y N Y N Y N Y N Y N Y N Y N Y N Y N Y N Y N Y N Y N Y N Y N Y N Y N Y N Y N Y N Y N Y N Y N Y N Y N Y N Y N Y N Y N Y N Y N Y N Y N Y N Y N Se In In Se Se In In Se Se In In Se Se In In Se Se In In Se Se In In Se Se In In Se Se In In Se Se In In Se Se In In Se Se In In Se Se In In Se Se In In Se Se In In Se Se In In Se", "substrate_atoms": 120, "positions_from_the_learned_potential_A": [[-5.18, -5.18, 6.7], [-3.46, -3.46, 6.74], [-6.91, -6.91, 9.08], [-5.19, -5.18, 9.07], [-5.18, -5.18, 11.54], [-3.46, -6.91, 11.54], [-3.46, -3.46, 13.98], [-5.18, -5.18, 13.98], [-5.18, -5.18, 16.42], [-6.91, -3.46, 16.42], [-6.91, -6.91, 18.87], [-5.18, -5.18, 18.87], [-5.18, -5.18, 21.31], [-3.46, -6.91, 21.31], [-6.91, -6.91, 23.75], [-5.18, -5.18, 23.75], [-5.18, -5.18, 26.22], [-6.91, -3.45, 26.22], [-6.91, -6.91, 28.65], [-5.18, -5.18, 28.53], [-5.18, -1.73, 6.7], [-3.46, -0.0, 6.74], [-6.91, -3.46, 9.08], [-5.19, -1.73, 9.07], [-5.18, -1.73, 11.54], [-3.46, -3.46, 11.54], [-3.46, -0.0, 13.98], [-5.18, -1.73, 13.98], [-5.18, -1.73, 16.42], [-6.91, -0.0, 16.42], [-6.91, -3.46, 18.87], [-5.18, -1.73, 18.87], [-5.18, -1.73, 21.31], [-3.46, -3.46, 21.31], [-6.91, -3.46, 23.75], [-5.18, -1.73, 23.75], [-5.18, -1.73, 26.22], [-3.46, -10.36, 26.23], [-6.91, -3.45, 28.65], [-5.17, -1.72, 28.53], [-8.64, -5.18, 6.7], [-6.92, -3.46, 6.74], [-3.45, -6.91, 9.08], [-1.73, -5.18, 9.07], [-1.73, -5.18, 11.54], [-6.91, -6.91, 11.54], [-6.91, -3.46, 13.98], [-1.73, -5.18, 13.98], [-1.73, -5.18, 16.42], [-3.46, -3.46, 16.42], [-3.46, -6.91, 18.87], [-1.73, -5.18, 18.87], [-1.73, -5.18, 21.31], [-6.91, -6.91, 21.31], [-3.46, -6.91, 23.75], [-1.73, -5.18, 23.75], [-8.64, -5.18, 26.22], [-3.46, -3.46, 26.21], [-3.46, -6.92, 28.65], [-8.63, -5.18, 28.53], [-1.73, -1.73, 6.7], [-0.0, -0.0, 6.74], [-3.45, -3.46, 9.08], [-1.73, -1.73, 9.07], [-1.73, -1.73, 11.54], [-6.91, -3.46, 11.54], [-0.0, -0.0, 13.98], [-1.73, -1.73, 13.98], [-1.73, -1.73, 16.42], [-3.46, -0.0, 16.42], [-3.46, -3.46, 18.87], [-1.73, -1.73, 18.87], [-1.73, -1.73, 21.31], [-6.91, -3.46, 21.31], [-3.46, -3.46, 23.75], [-1.73, -1.73, 23.75], [-1.73, -1.73, 26.22], [-6.91, -10.37, 26.2], [-3.46, -3.46, 28.65], [-1.73, -1.72, 28.53], [-5.18, -8.64, 6.7], [-3.46, -6.91, 6.74], [-6.91, -10.37, 9.08], [-5.19, -8.64, 9.07], [-5.18, -8.64, 11.54], [-0.0, 0.0, 11.54], [-3.46, -6.91, 13.98], [-5.18, -8.64, 13.98], [-5.18, -8.64, 16.42], [-6.91, -6.91, 16.42], [-3.46, 0.0, 18.87], [-5.18, -8.64, 18.87], [-5.18, -8.64, 21.31], [-0.0, 0.0, 21.31], [-3.46, 0.0, 23.75], [-5.18, -8.64, 23.75], [-5.18, -8.64, 26.22], [-6.91, -6.91, 26.21], [-3.46, -0.0, 28.64], [-5.19, -8.63, 28.53], [-8.64, -8.64, 6.7], [-6.92, -6.91, 6.74], [-10.36, -10.37, 9.08], [-8.64, -8.64, 9.07], [-8.64, -8.64, 11.54], [-3.46, 0.0, 11.54], [-6.91, -6.91, 13.98], [-8.64, -8.64, 13.98], [-8.64, -8.64, 16.42], [-3.46, -6.91, 16.42], [0.0, 0.0, 18.87], [-8.64, -8.64, 18.87], [-8.64, -8.64, 21.31], [-3.46, 0.0, 21.31], [0.0, 0.0, 23.75], [-8.64, -8.64, 23.75], [-8.63, -8.64, 26.22], [-3.46, -6.91, 26.22], [-0.0, -0.0, 28.64], [-8.63, -8.63, 28.53], [-2.22, -2.05, 53.78], [-4.56, -10.35, 52.53], [-4.56, -10.35, 49.74], [-5.68, -4.13, 48.5], [-4.54, -10.35, 45.4], [-6.87, -2.06, 44.15], [-6.86, -2.05, 41.36], [-4.53, -10.35, 40.12], [-6.84, -2.05, 37.02], [-9.18, -10.35, 35.79], [-5.68, -8.28, 33.0], [-6.83, -2.08, 31.66], [-5.68, -4.13, 53.78], [-4.56, -2.05, 52.53], [-4.56, -2.05, 49.74], [-2.22, -6.2, 48.5], [-4.54, -2.05, 45.4], [-3.42, -4.13, 44.15], [-3.41, -4.13, 41.36], [-4.53, -2.05, 40.12], [-3.39, -4.13, 37.02], [-2.27, -2.05, 35.8], [-5.69, -0.0, 32.97], [-3.36, -4.15, 31.71], [-5.68, -8.27, 53.78], [-4.56, -6.2, 52.53], [-4.56, -6.2, 49.74], [-9.13, -10.35, 48.5], [-4.54, -6.2, 45.4], [-3.42, -8.28, 44.15], [-3.41, -8.27, 41.36], [-4.53, -6.2, 40.12], [-3.39, -8.27, 37.02], [-2.27, -6.2, 35.8], [-5.69, -4.13, 32.99], [-3.37, -8.29, 31.66], [-2.22, -6.2, 53.78], [-8.01, -4.13, 52.53], [-8.01, -4.13, 49.74], [-5.68, -8.27, 48.5], [-7.99, -4.13, 45.4], [-6.87, -6.2, 44.15], [-6.86, -6.2, 41.36], [-7.98, -4.13, 40.12], [-6.84, -6.2, 37.02], [-5.73, -4.13, 35.8], [-2.22, -2.09, 33.0], [-6.81, -6.22, 31.71], [-9.13, -10.35, 53.78], [-8.01, -8.27, 52.53], [-8.01, -8.27, 49.74], [-2.22, -2.05, 48.5], [-7.99, -8.27, 45.4], [-6.87, -10.35, 44.15], [-6.86, -10.35, 41.36], [-7.98, -8.27, 40.12], [-6.84, -10.35, 37.02], [-5.73, -8.27, 35.8], [-2.24, -6.25, 32.99], [-3.35, -0.0, 31.73]], "relaxed_positions_A": [[-5.18, -5.18, 6.7], [-3.46, -3.46, 6.74], [-6.91, -6.91, 9.08], [-5.19, -5.18, 9.07], [-5.18, -5.18, 11.54], [-3.46, -6.91, 11.54], [-3.46, -3.46, 13.98], [-5.18, -5.18, 13.98], [-5.18, -5.18, 16.42], [-6.91, -3.46, 16.42], [-6.91, -6.91, 18.87], [-5.18, -5.18, 18.87], [-5.18, -5.18, 21.31], [-3.46, -6.91, 21.31], [-6.91, -6.91, 23.75], [-5.18, -5.18, 23.75], [-5.18, -5.18, 26.2], [-6.91, -3.45, 26.22], [-6.91, -6.91, 28.61], [-5.18, -5.18, 28.53], [-5.18, -1.73, 6.7], [-3.46, -0.0, 6.74], [-6.91, -3.46, 9.08], [-5.19, -1.73, 9.07], [-5.18, -1.73, 11.54], [-3.46, -3.46, 11.54], [-3.46, 0.0, 13.98], [-5.18, -1.73, 13.98], [-5.18, -1.73, 16.42], [-6.91, 0.0, 16.42], [-6.91, -3.46, 18.87], [-5.18, -1.73, 18.87], [-5.18, -1.73, 21.31], [-3.46, -3.46, 21.31], [-6.91, -3.46, 23.75], [-5.18, -1.73, 23.75], [-5.18, -1.73, 26.2], [-3.46, -10.37, 26.22], [-6.91, -3.45, 28.6], [-5.17, -1.72, 28.53], [-8.64, -5.18, 6.7], [-6.92, -3.46, 6.74], [-3.45, -6.91, 9.08], [-1.73, -5.18, 9.07], [-1.73, -5.18, 11.54], [-6.91, -6.91, 11.54], [-6.91, -3.46, 13.98], [-1.73, -5.18, 13.98], [-1.73, -5.18, 16.42], [-3.46, -3.46, 16.42], [-3.46, -6.91, 18.87], [-1.73, -5.18, 18.87], [-1.73, -5.18, 21.31], [-6.91, -6.91, 21.31], [-3.46, -6.91, 23.75], [-1.73, -5.18, 23.75], [-8.64, -5.18, 26.2], [-3.46, -3.46, 26.21], [-3.46, -6.92, 28.6], [-8.63, -5.18, 28.53], [-1.73, -1.73, 6.7], [-0.0, -0.0, 6.74], [-3.45, -3.46, 9.08], [-1.73, -1.73, 9.07], [-1.73, -1.73, 11.54], [-6.91, -3.46, 11.54], [0.0, 0.0, 13.98], [-1.73, -1.73, 13.98], [-1.73, -1.73, 16.42], [-3.46, 0.0, 16.42], [-3.46, -3.46, 18.87], [-1.73, -1.73, 18.87], [-1.73, -1.73, 21.31], [-6.91, -3.46, 21.31], [-3.46, -3.46, 23.75], [-1.73, -1.73, 23.75], [-1.73, -1.73, 26.2], [-6.91, -10.37, 26.2], [-3.46, -3.46, 28.61], [-1.73, -1.73, 28.53], [-5.18, -8.64, 6.7], [-3.46, -6.91, 6.74], [-6.91, -10.37, 9.08], [-5.19, -8.64, 9.07], [-5.18, -8.64, 11.54], [0.0, 0.0, 11.54], [-3.46, -6.91, 13.98], [-5.18, -8.64, 13.98], [-5.18, -8.64, 16.42], [-6.91, -6.91, 16.42], [-3.46, 0.0, 18.87], [-5.18, -8.64, 18.87], [-5.18, -8.64, 21.31], [0.0, 0.0, 21.31], [-3.46, 0.0, 23.75], [-5.18, -8.64, 23.75], [-5.19, -8.64, 26.2], [-6.91, -6.91, 26.21], [-3.46, -0.0, 28.61], [-5.18, -8.64, 28.53], [-8.64, -8.64, 6.7], [-6.92, -6.91, 6.74], [-10.36, -10.37, 9.08], [-8.64, -8.64, 9.07], [-8.64, -8.64, 11.54], [-3.46, 0.0, 11.54], [-6.91, -6.91, 13.98], [-8.64, -8.64, 13.98], [-8.64, -8.64, 16.42], [-3.46, -6.91, 16.42], [0.0, 0.0, 18.87], [-8.64, -8.64, 18.87], [-8.64, -8.64, 21.31], [-3.46, 0.0, 21.31], [0.0, 0.0, 23.75], [-8.64, -8.64, 23.75], [-8.64, -8.64, 26.2], [-3.46, -6.91, 26.22], [-0.0, -0.0, 28.6], [-8.63, -8.64, 28.53], [-2.23, -2.07, 53.74], [-4.56, -10.36, 52.5], [-4.57, -10.36, 49.71], [-5.68, -4.14, 48.46], [-4.55, -10.36, 45.36], [-6.88, -2.07, 44.12], [-6.87, -2.07, 41.33], [-4.53, -10.36, 40.08], [-6.85, -2.07, 36.98], [-9.19, -10.36, 35.75], [-5.68, -8.27, 32.96], [-6.83, -2.07, 31.66], [-5.68, -4.14, 53.74], [-4.56, -2.07, 52.5], [-4.57, -2.07, 49.71], [-2.23, -6.21, 48.46], [-4.55, -2.07, 45.36], [-3.42, -4.14, 44.12], [-3.41, -4.14, 41.33], [-4.53, -2.07, 40.08], [-3.39, -4.14, 36.98], [-2.28, -2.07, 35.75], [-5.7, 0.01, 32.95], [-3.36, -4.15, 31.71], [-5.68, -8.29, 53.74], [-4.56, -6.21, 52.5], [-4.57, -6.21, 49.71], [-9.14, -10.36, 48.46], [-4.55, -6.21, 45.36], [-3.42, -8.29, 44.12], [-3.41, -8.28, 41.33], [-4.53, -6.21, 40.08], [-3.39, -8.29, 36.98], [-2.28, -6.21, 35.76], [-5.69, -4.11, 32.96], [-3.37, -8.29, 31.66], [-2.23, -6.21, 53.74], [-8.02, -4.14, 52.5], [-8.02, -4.14, 49.71], [-5.68, -8.29, 48.46], [-8.0, -4.14, 45.36], [-6.88, -6.21, 44.12], [-6.87, -6.21, 41.33], [-7.99, -4.14, 40.08], [-6.85, -6.21, 36.98], [-5.73, -4.14, 35.76], [-2.22, -2.09, 32.96], [-6.82, -6.21, 31.71], [-9.14, -10.36, 53.74], [-8.02, -8.29, 52.5], [-8.02, -8.28, 49.71], [-2.23, -2.07, 48.46], [-8.0, -8.29, 45.36], [-6.88, -10.36, 44.12], [-6.87, -10.36, 41.33], [-7.99, -8.29, 40.08], [-6.85, -10.36, 36.98], [-5.73, -8.29, 35.75], [-2.24, -6.25, 32.96], [-3.35, 0.01, 31.74]], "largest_force_eV_per_A": 0.015}, "notes_on_the_results": {"warnings": ["The slab of InSe carries a field, by which its levels are put 0.13 eV lower at the interface than in its middle. The values are less sure for that.", "In r²SCAN's narrower gaps the two crystals' bands overlap, so charge that passes between them may make the offsets too small."]}, "run_times": ["structure search with the learned potential PET-MAD and D3 (180 atoms): 196 s on 16 vCPUs (AMD EPYC).", "r²SCAN+rVV10 potentials and edges of a bulk crystal in our DFT code, 2 runs (2 to 4 atoms): 4 to 8 s each on 16 vCPUs (AMD EPYC, Intel Xeon).", "HSE06 band edges of a bulk crystal in our DFT code, 2 runs (2 to 4 atoms): 5 to 13 s each on 16 vCPUs (AMD EPYC).", "r²SCAN+rVV10 relaxation of a slab in our DFT code, 3 runs (60 to 180 atoms): 55 to 1,309 s each on 16 vCPUs (Intel Xeon).", "r²SCAN+rVV10 single point of a slab in our DFT code, 3 runs (60 to 180 atoms): 66 to 486 s each on 16 vCPUs (Intel Xeon)."]}